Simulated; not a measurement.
{"formula": "Y3ZnIn2", "space_group": "P4/mmm", "property": "Bader charges", "method": {"name": "r²SCAN, with Bader's analysis of the density", "program": "our DFT code", "known_error": "In our tests on over 100 crystals, our DFT code's and VASP's mean charges of an element differed by 0.01 e in the median, and by about 0.3 e at most, in perchlorates, where our DFT code's match a calculation with all the electrons."}, "notes": ["A Bader charge is not an oxidation state: in a salt it's usually smaller, and in an alloy it also counts how the atoms share the space.", "Our own script averages the atoms' charges, and gives any maximum of the density on a bond between two like atoms of a non-metal or metalloid to those atoms.", "Electrons between the atoms, as in an electride, count as an atom's unless the density has a maximum there."], "structure": {"cell": {"a": 3.637, "c": 11.4}, "sites": [["Y", "1a", 0, 0, 0], ["Y", "2g", 0, 0, 0.3499], ["Zn", "1d", 0.5, 0.5, 0.5], ["In", "2h", 0.5, 0.5, 0.1769]], "relaxed_in": "r²SCAN", "starting_structure": "a guess, made by putting other elements into a known structure and scaling its cell"}, "values": {"mean_charges_e": {"Y": 1.43, "Zn": -1.43, "In": -1.43}, "mean_basin_volumes_Å3": {"Y": 18.2, "Zn": 27.4, "In": 34.4}}, "ground_state": {"method": "r²SCAN", "program": "our DFT code", "energy_above_hull_meV_per_atom": 25, "magnetic_order": "none"}, "run_times": {"this_property": ["Our DFT code, r²SCAN single point with Bader charges (6 atoms, 588 k-points): 20 s on 4 vCPUs (Intel Xeon)."]}}